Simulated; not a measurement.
{"series": "Wet etching by F⁻, with 1 further water molecule: Si–CH₃, with OH or F on the centre", "what_changes": "the number of F groups on the centre", "about": "These values are gathered from the members' own records, and the series may have further members that aren't given here. A pair of members is compared in the methods that have both. The methods disagree on it if two put it in opposite orders, each by more than any stated margin, and it's otherwise too close to tell if one is within that margin. Signs are counted likewise. A percentage is null where the mean size is within the margin. Agreement between methods doesn't show that they're right.", "quantities": [{"quantity": "the free-energy barrier at 25 °C, in kJ/mol, as the largest rise from the separate reactants, their complex or an intermediate", "methods_and_checks": ["Each cluster is a free molecule, whose name gives the bond that breaks after a dash, or as atoms 1 and 2 of its SMILES, and one step's rate isn't a film's etch rate. The functionals' values are def2-TZVPD single points by PySCF 2.15.1, in SMD water unless another continuum is named, on B3LYP-D4's structures, which a learned potential proposed, and with B3LYP-D4's vibrations. Any CCSD(T) is Psi4 1.11's DLPNO, with MP2's correction to the basis limit and ωB97M-V's solvation. The separate reactants are the cluster alone, and the etchant with its waters, each at 1 mol/L but for water, which is pure. Every method's barrier is along the path whose top is the lowest found by ωB97M-V, though it may start from a minimum beside that path, and every method's highest free energy is on that same path, which needn't be the lowest by the other methods. These calculations missed their check against measurements. ωB97M-V's barriers are 13 kJ/mol (17%) off on average for molecules in water, and order 49 of 53 clearly different pairs rightly, but its differences are about as far off as the measured ones are large. Against films' etch rates it's 27 kJ/mol (30%) off for Si, Ge and their compounds, and 44 (54%) too low for metals' oxides. It orders only 24 of 35 clear pairs of films rightly, and wrongly makes nitride faster than silica in dilute HF, and Ge slower than Si in H₂O₂.", "The continuum alone hydrates a small ion too weakly, so with few waters the separate reactants lie too high, by tens of kJ/mol where there are none, and the levels above them are too low. The barrier can still be much higher, with so little water to carry a proton or hydrate the group that leaves."], "members": [{"member": "Si(OH)₃–CH₃", "note": "Associative. Its record lists a doubt.", "ωB97M-V": 134.8, "PBE0-D3(BJ)": 139.3, "r²SCAN-D4": 130.3, "LC-ωPBE-D3(BJ)": 149.8, "CCSD(T)": 133.5, "ωB97M-V in C-PCM": 135.3}, {"member": "SiF₃–CH₃", "note": "Associative.", "ωB97M-V": 129.6, "PBE0-D3(BJ)": 124.9, "r²SCAN-D4": 114.3, "LC-ωPBE-D3(BJ)": 128.3, "CCSD(T)": 138.7, "ωB97M-V in C-PCM": 128.0}], "agreement": {"margin": 4.0, "all methods": {"on_each_member's_sign": {"agree": 2, "disagree": 0}, "on_each_pair's_order": {"agree": 0, "disagree": 1}}, "PBE0-D3(BJ) against ωB97M-V": {"on_each_member's_sign": {"agree": 2, "disagree": 0}, "on_each_pair's_order": {"agree": 1, "disagree": 0}, "mean_difference": -0.1, "mean_absolute_difference_as_percent_of_the_mean_size": 3.5, "mean_absolute_difference_in_changes_between_members_as_percent_of_their_mean_size": 176.9}, "r²SCAN-D4 against ωB97M-V": {"on_each_member's_sign": {"agree": 2, "disagree": 0}, "on_each_pair's_order": {"agree": 1, "disagree": 0}, "mean_difference": -9.9, "mean_absolute_difference_as_percent_of_the_mean_size": 7.5, "mean_absolute_difference_in_changes_between_members_as_percent_of_their_mean_size": 207.7}, "LC-ωPBE-D3(BJ) against ωB97M-V": {"on_each_member's_sign": {"agree": 2, "disagree": 0}, "on_each_pair's_order": {"agree": 1, "disagree": 0}, "mean_difference": 6.85, "mean_absolute_difference_as_percent_of_the_mean_size": 6.2, "mean_absolute_difference_in_changes_between_members_as_percent_of_their_mean_size": 313.5}, "CCSD(T) against ωB97M-V": {"on_each_member's_sign": {"agree": 2, "disagree": 0}, "on_each_pair's_order": {"agree": 0, "disagree": 1}, "mean_difference": 3.9, "mean_absolute_difference_as_percent_of_the_mean_size": 3.9, "mean_absolute_difference_in_changes_between_members_as_percent_of_their_mean_size": 200.0}, "ωB97M-V in C-PCM against ωB97M-V": {"on_each_member's_sign": {"agree": 2, "disagree": 0}, "on_each_pair's_order": {"agree": 1, "disagree": 0}, "mean_difference": -0.55, "mean_absolute_difference_as_percent_of_the_mean_size": 0.8, "mean_absolute_difference_in_changes_between_members_as_percent_of_their_mean_size": 40.4}}}, {"quantity": "the path's highest free energy above the separate reactants at 25 °C, in kJ/mol", "methods_and_checks": ["Each cluster is a free molecule, whose name gives the bond that breaks after a dash, or as atoms 1 and 2 of its SMILES, and one step's rate isn't a film's etch rate. The functionals' values are def2-TZVPD single points by PySCF 2.15.1, in SMD water unless another continuum is named, on B3LYP-D4's structures, which a learned potential proposed, and with B3LYP-D4's vibrations. Any CCSD(T) is Psi4 1.11's DLPNO, with MP2's correction to the basis limit and ωB97M-V's solvation. The separate reactants are the cluster alone, and the etchant with its waters, each at 1 mol/L but for water, which is pure. Every method's barrier is along the path whose top is the lowest found by ωB97M-V, though it may start from a minimum beside that path, and every method's highest free energy is on that same path, which needn't be the lowest by the other methods. These calculations missed their check against measurements. ωB97M-V's barriers are 13 kJ/mol (17%) off on average for molecules in water, and order 49 of 53 clearly different pairs rightly, but its differences are about as far off as the measured ones are large. Against films' etch rates it's 27 kJ/mol (30%) off for Si, Ge and their compounds, and 44 (54%) too low for metals' oxides. It orders only 24 of 35 clear pairs of films rightly, and wrongly makes nitride faster than silica in dilute HF, and Ge slower than Si in H₂O₂.", "The continuum alone hydrates a small ion too weakly, so with few waters the separate reactants lie too high, by tens of kJ/mol where there are none, and the levels above them are too low. The barrier can still be much higher, with so little water to carry a proton or hydrate the group that leaves."], "members": [{"member": "Si(OH)₃–CH₃", "ωB97M-V": 124.6, "PBE0-D3(BJ)": 125.5, "r²SCAN-D4": 111.6, "LC-ωPBE-D3(BJ)": 143.2, "CCSD(T)": 122.8, "ωB97M-V in C-PCM": 121.7}, {"member": "SiF₃–CH₃", "ωB97M-V": 83.8, "PBE0-D3(BJ)": 86.2, "r²SCAN-D4": 68.8, "LC-ωPBE-D3(BJ)": 89.2, "CCSD(T)": 91.9, "ωB97M-V in C-PCM": 81.2}], "agreement": {"margin": 4.0, "all methods": {"on_each_member's_sign": {"agree": 2, "disagree": 0}, "on_each_pair's_order": {"agree": 1, "disagree": 0}}, "PBE0-D3(BJ) against ωB97M-V": {"on_each_member's_sign": {"agree": 2, "disagree": 0}, "on_each_pair's_order": {"agree": 1, "disagree": 0}, "mean_difference": 1.65, "mean_absolute_difference_as_percent_of_the_mean_size": 1.6, "mean_absolute_difference_in_changes_between_members_as_percent_of_their_mean_size": 3.7}, "r²SCAN-D4 against ωB97M-V": {"on_each_member's_sign": {"agree": 2, "disagree": 0}, "on_each_pair's_order": {"agree": 1, "disagree": 0}, "mean_difference": -14.0, "mean_absolute_difference_as_percent_of_the_mean_size": 13.4, "mean_absolute_difference_in_changes_between_members_as_percent_of_their_mean_size": 4.9}, "LC-ωPBE-D3(BJ) against ωB97M-V": {"on_each_member's_sign": {"agree": 2, "disagree": 0}, "on_each_pair's_order": {"agree": 1, "disagree": 0}, "mean_difference": 12.0, "mean_absolute_difference_as_percent_of_the_mean_size": 11.5, "mean_absolute_difference_in_changes_between_members_as_percent_of_their_mean_size": 32.4}, "CCSD(T) against ωB97M-V": {"on_each_member's_sign": {"agree": 2, "disagree": 0}, "on_each_pair's_order": {"agree": 1, "disagree": 0}, "mean_difference": 3.15, "mean_absolute_difference_as_percent_of_the_mean_size": 4.8, "mean_absolute_difference_in_changes_between_members_as_percent_of_their_mean_size": 24.3}, "ωB97M-V in C-PCM against ωB97M-V": {"on_each_member's_sign": {"agree": 2, "disagree": 0}, "on_each_pair's_order": {"agree": 1, "disagree": 0}, "mean_difference": -2.75, "mean_absolute_difference_as_percent_of_the_mean_size": 2.6, "mean_absolute_difference_in_changes_between_members_as_percent_of_their_mean_size": 0.7}}}]}